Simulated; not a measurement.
{"property": "nucleation of a metal on a surface: a small cluster, flat against heaped", "metal": "Cu", "atoms": 4, "substrate": "Ge(100)-(2×1), with one H on each dimer atom", "series": ["Cu clusters on Ge(100)-(2×1), with one H on each dimer atom, by the number of atoms", "Clusters of 4 atoms on Ge(100)-(2×1), with one H on each dimer atom, by the metal", "Clusters of 4 Cu atoms, by the substrate"], "slab": "The slab was cut from the bulk crystal, with 7 atomic layers and an H-capped back. The lowest 2 layers and their H are held. Its cell has 80 atoms.", "method": "Plane-wave PAW DFT, with a dipole correction, a 2×2 k-mesh shifted off Γ and 0.03 eV of Gaussian smearing, from which the energies are extrapolated to none. r²SCAN+rVV10 (cutoff 510 eV) chose the structures. PBEsol (510 eV) and rev-vdW-DF2 (510 eV) relaxed those again wherever they give a value, with no wider search. All are on r²SCAN+rVV10's lattice. HSE06+D3(BJ) (510 eV) gives single points on r²SCAN+rVV10's structures. In the DFT code each final energy had a search for lower electronic states with collinear spins, which doesn't try every magnetic order. There is no spin–orbit, zero-point or thermal term, and no vibrations were calculated. The free atom is in each method's lowest state, which needn't be the real atom's.", "search": "The learned potentials PET-MAD-S v1.6.0 and PET-OMat-S v1.0.0 (with D3) and a third one relaxed 522 random, grown and altered starts, some of them as deep as the lone adatom, and any that split or came within 4.3 Å of its periodic image was dropped. r²SCAN+rVV10 at 450 eV on a 1×1 k-mesh shifted off Γ began to relax 28 of their low structures, and went on with 9, of which 4 had the full settings. A potential also chose some of the relaxations' steps, but every structure here ends on DFT's own forces (at most 0.06 eV/Å, or 0.08 in the other relaxed methods).", "definitions": "A cluster is heaped if an atom sits on top of others, or stands over 1.2 Å above one and clearly further from the slab, so an upright one counts. Any other is called flat, and can be tilted, puckered or even three-dimensional. Either may be a saddle. One under which a bond of the slab has parted counts apart, as reacted. Reactions, alloying and defects weren't searched for. But for their difference, the energies are of the lower of flat and heaped, and a positive binding is a gain.", "known_errors": "This method missed our own marks against measurements. In r²SCAN+rVV10, dimers' binding on metals had a median error of 47% (0.09 eV; always guessing the measured median gives 34%), too strong in 6 of 14, with the right sign in 10 of 11 changes over 0.1 eV. Lone atoms' binding, nearly all on metals, had a median error of 26% (0.53 eV; always guessing the measured median gives 15%), too strong in 21 of 26, with the right sign in 48 of 62 changes over 0.1 eV. Whether the flat cluster of six is the lower gave the observed wetting in 50 of 59 pairs, and wrongly said 'wets' in 9 and 'does not wet' in 0, while guessing that metals alone are wetted gets 50. No nitride, silica or passivated face was among these. A search of twice the effort from another seed, on 25 random pairs of this sort, ended over 0.1 eV lower for 8 of 129 structures and as much higher for 1 (by at most 1.2 eV, or 11% of that one's binding against free atoms). It found 6 forms that the first hadn't, and missed 3. With a denser mesh (and a metal one layer thicker) or a wider sheet, the binding per atom of 12 clusters of four against free atoms moved by at most 0.09 eV (2%). Heaped less flat moved by at most 0.11 eV (10% of its mean size), but for one case whose new search missed the lowest heap, by 2.0 eV.", "doubts": ["Some of these results are doubtful; see the notes after them."], "note": "Its flat form's atoms differ in height by 1.6 Å, so that form isn't a level layer.", "energies_eV": {"heaped less flat, for the whole cluster (positive if flat is lower)": {"r²SCAN+rVV10": 0.29, "PBEsol": 0.1, "rev-vdW-DF2": 0.19, "HSE06+D3(BJ)": 0.15}, "binding per atom, against lone adatoms": {"r²SCAN+rVV10": 0.73, "PBEsol": 0.55, "rev-vdW-DF2": 0.65, "HSE06+D3(BJ)": 0.74}, "binding of the last atom, against a lone adatom": {"r²SCAN+rVV10": 1.11, "PBEsol": 0.9, "rev-vdW-DF2": 0.9}, "energy per atom over the bulk metal": {"r²SCAN+rVV10": 1.44, "PBEsol": 1.27, "rev-vdW-DF2": 1.26}, "binding per atom, against free atoms": {"r²SCAN+rVV10": 2.7, "PBEsol": 2.81, "rev-vdW-DF2": 2.34, "HSE06+D3(BJ)": 2.21}, "binding against two clusters, of 2 and 2 atoms": {"r²SCAN+rVV10": 1.13, "PBEsol": 1.12, "rev-vdW-DF2": 0.91, "HSE06+D3(BJ)": 0.82}}, "agreement_on_the_sign": {"heaped less flat, for the whole cluster (positive if flat is lower)": "all 4 methods agree", "binding per atom, against lone adatoms": "all 4 methods agree"}, "reacted_over_the_lowest_intact_in_r²SCAN+rVV10_eV": -1.96, "structures_in_r²SCAN+rVV10": {"surface_cell_ang": [[11.31, 0.0], [0.0, 11.31]], "flat": {"shape": "three-dimensional", "raised_atoms": 0, "distances_between_neighbours_ang": [2.32, 2.39, 2.39, 2.39, 2.39, 2.68], "each_atom's_nearest_in_the_slab_ang": ["H 1.64, Ge 2.36", "H 1.64, Ge 2.36", "Ge 2.37, Ge 2.37, Ge 2.37", "Ge 2.37, Ge 2.38, Ge 2.38"], "heights_over_the_clean_slab's_highest_atom_but_H_ang": [1.24, 1.24, -0.36, -0.36], "largest_move_of_a_slab_atom_but_H_ang": 0.5, "bader_charge_e": 0.14, "atoms'_Hirshfeld_moments_muB": [0.0, 0.0, 0.0, 0.0], "moment_of_the_cell_muB": 0.0, "highest_filled_and_lowest_empty_level_on_the_mesh_from_the_vacuum_eV": [-3.73, -3.56], "binding_within_the_cluster_lifted_off_and_frozen_eV": 5.98, "binding_of_that_frozen_cluster_to_the_slab_eV": 4.82, "distance_to_its_periodic_image_ang": 9.6, "atoms_from_its_middle_ang": ["Cu -0.82 0.82 0.80", "Cu 0.82 -0.82 0.80", "Cu -0.95 -0.95 -0.80", "Cu 0.95 0.95 -0.80"], "nearest_slab_atoms_ang": ["H -1.92 1.93 1.29", "H 1.93 -1.92 1.29", "Ge 2.29 -2.29 -0.32", "Ge -2.29 2.29 -0.32", "Ge -1.37 -1.37 -3.10", "Ge 1.37 1.37 -3.09", "Ge -2.94 0.17 -1.45", "Ge 0.17 -2.94 -1.45", "Ge -0.16 2.94 -1.45", "Ge 2.94 -0.16 -1.45"]}, "heaped": {"shape": "three-dimensional", "raised_atoms": 1, "distances_between_neighbours_ang": [2.35, 2.36, 2.36, 2.38, 2.73], "each_atom's_nearest_in_the_slab_ang": ["H 1.82, H 1.85, Ge 2.57, Ge 2.64, Ge 2.73", "H 1.66, Ge 2.45, Ge 2.77", "Ge 2.52, Ge 2.54, Ge 2.56, Ge 2.66, Ge 2.72", "H 1.69, Ge 2.38"], "heights_over_the_clean_slab's_highest_atom_but_H_ang": [1.01, 1.13, -0.82, 0.96], "largest_move_of_a_slab_atom_but_H_ang": 0.22, "bader_charge_e": 0.19, "atoms'_Hirshfeld_moments_muB": [0.0, 0.0, 0.0, 0.0], "moment_of_the_cell_muB": 0.0, "highest_filled_and_lowest_empty_level_on_the_mesh_from_the_vacuum_eV": [-3.87, -3.62], "binding_within_the_cluster_lifted_off_and_frozen_eV": 6.22, "binding_of_that_frozen_cluster_to_the_slab_eV": 4.28, "distance_to_its_periodic_image_ang": 8.5, "atoms_from_its_middle_ang": ["Cu -0.50 1.18 0.44", "Cu 1.78 0.55 0.56", "Cu -1.38 -0.64 -1.39", "Cu 0.11 -1.09 0.39"], "nearest_slab_atoms_ang": ["H 3.39 0.42 0.95", "H 0.56 -2.61 0.97", "H 0.10 2.85 0.84", "H -2.27 1.04 0.97", "Ge 0.99 -3.08 -0.57", "Ge 3.87 -0.10 -0.56", "Ge -3.87 -0.91 -1.69", "Ge -2.97 1.13 -0.49", "Ge -2.31 -2.38 -3.03", "Ge -1.08 1.94 -1.95", "Ge 0.43 0.37 -3.14", "Ge -0.13 3.70 -0.53", "Ge 1.88 -1.04 -1.71", "Ge -0.95 -1.03 -4.61"]}, "reacted": {"shape": "planar", "distances_between_neighbours_ang": [2.34, 2.39, 2.44, 2.55, 2.58], "each_atom's_nearest_in_the_slab_ang": ["H 1.62, H 1.73, Ge 2.44, Ge 2.47, Ge 2.56", "H 1.60, Ge 2.31", "H 1.62, Ge 2.44, Ge 2.45", "H 1.64, Ge 2.35"], "heights_over_the_clean_slab's_highest_atom_but_H_ang": [0.94, 1.86, 0.87, 1.81], "slab_bonds_parted": {"Ge–H": 2}, "largest_move_of_a_slab_atom_but_H_ang": 0.25, "bader_charge_e": 0.94, "atoms'_Hirshfeld_moments_muB": [0.0, 0.0, 0.0, 0.0], "moment_of_the_cell_muB": 0.0, "highest_filled_and_lowest_empty_level_on_the_mesh_from_the_vacuum_eV": [-4.99, -3.73], "distance_to_its_periodic_image_ang": 7.3, "atoms_from_its_middle_ang": ["Cu -2.06 0.00 -0.43", "Cu 1.98 0.12 0.49", "Cu 0.21 -1.23 -0.50", "Cu -0.14 1.12 0.44"], "nearest_slab_atoms_ang": ["H 1.29 1.37 1.21", "H -0.95 -0.72 0.51", "H -3.62 -0.58 0.01", "Ge 2.56 -1.39 -1.16", "Ge -1.37 2.36 -1.13", "Ge -4.22 -0.34 -1.51", "Ge 0.64 -2.38 -2.62", "Ge -2.30 0.68 -2.78", "H -0.69 -3.90 0.08", "Ge -0.33 -4.28 -1.37"]}}, "states_in_HSE06+D3(BJ)": {"flat": {"moment_of_the_cell_muB": 0.0, "highest_filled_and_lowest_empty_level_on_the_mesh_from_the_vacuum_eV": [-3.65, -3.32]}, "heaped": {"moment_of_the_cell_muB": 0.0, "highest_filled_and_lowest_empty_level_on_the_mesh_from_the_vacuum_eV": [-3.75, -3.38]}, "clean slab": {"band_edges_from_the_vacuum_on_a_2x2_mesh_through_Gamma_eV": [-5.07, -3.34]}, "D3's_part_of_heaped_less_flat_which_can_jump_with_coordination_eV": -0.06}, "lone_adatom": {"binding_against_the_free_atom_eV": {"r²SCAN+rVV10": 1.97, "PBEsol": 2.26, "rev-vdW-DF2": 1.69, "HSE06+D3(BJ)": 1.47}, "in_r²SCAN+rVV10": {"each_atom's_nearest_in_the_slab_ang": ["Ge 2.46, Ge 2.47, Ge 2.47, Ge 2.48, Ge 2.48, Ge 2.75"], "heights_over_the_clean_slab's_highest_atom_but_H_ang": [-1.44], "largest_move_of_a_slab_atom_but_H_ang": 0.12, "bader_charge_e": 0.13, "atoms'_Hirshfeld_moments_muB": [0.0], "moment_of_the_cell_muB": 0.0, "work_function_eV": 3.53}}, "free_atom's_unpaired_electrons": {"r²SCAN+rVV10": 1.0, "PBEsol": 1.0, "rev-vdW-DF2": 1.0, "HSE06+D3(BJ)": 1.0}, "bulk_metal_cohesive_energy_eV": {"r²SCAN+rVV10": 4.14, "PBEsol": 4.08, "rev-vdW-DF2": 3.6}, "clean_slab_in_r²SCAN+rVV10": {"band_edges_from_the_vacuum_on_a_2x2_mesh_through_Gamma_eV": [-4.9, -3.54]}, "other_runs": "Those of the lone adatom, the clean slab and the other references are in this pair's record of two atoms, and each smaller cluster's in its own.", "notes_on_the_results": {"doubts": ["The lone adatom lies 1.4 Å below the slab's highest atom but H, and so in the surface or a hollow of it.", "Under the flat cluster, a slab atom over 4.5 Å away moved by 0.4 Å, so its energy may include a change of the surface itself.", "An atom of the heaped cluster lies 0.8 Å below the slab's highest atom but H, and so in the surface or a hollow of it.", "In r²SCAN+rVV10 the lone adatom has sunk into the surface, while 2 of the 4 atoms of the cluster that the energies use lie over 1.5 Å higher. So its bindings against lone adatoms include the cost of bringing those up, and don't say how atoms bind when they meet on top of the surface.", "The lone adatom is only metastable. A separate search found one that stretches or opens a bond of the surface, and is more strongly bound by 0.13 eV in PBEsol (5% of its binding), 0.17 eV in r²SCAN+rVV10 (8% of its binding) and 0.28 eV in rev-vdW-DF2 (14% of its binding).", "With 2, 3 and 4 Cu a reacted structure lies lower in r²SCAN+rVV10, so the intact ones that the energies use are only metastable."]}, "run_times": ["relaxations with a learned potential, and not DFT, 5 runs (84 atoms): 1 to 16 s each on one shared H100.", "search for a cluster's structures on the learned potential PET-MAD-S v1.6.0 (84 atoms): 593 s on 8 vCPUs (AMD EPYC).", "search for a cluster's structures on the learned potential PET-OMat-S v1.0.0 (84 atoms): 347 s on 8 vCPUs (AMD EPYC).", "r²SCAN+rVV10 points of a first look at a cluster, in the DFT code, 9 runs (84 atoms): 95 to 342 s each on 8 vCPUs (AMD EPYC, AMD EPYC 9755, Intel Xeon).", "r²SCAN+rVV10 points of a first look at a cluster (first steps chosen on PET-MAD-S v1.6.0, corrected to them), in the DFT code, 9 runs (84 atoms): 120 to 603 s each on 8 vCPUs (AMD EPYC, AMD EPYC 9755, Intel Xeon).", "r²SCAN+rVV10 points of a first look at a cluster (first steps chosen on PET-OMat-S v1.0.0, corrected to them), in the DFT code, 10 runs (84 atoms): 115 to 323 s each on 8 vCPUs (AMD EPYC, AMD EPYC 9755, Intel Xeon).", "r²SCAN+rVV10 points that relax a cluster (first steps chosen on PET-OMat-S v1.0.0, corrected to them), in the DFT code, 5 runs (84 atoms): 90 to 386 s each on 8 vCPUs (AMD EPYC 9755, Intel Xeon).", "r²SCAN+rVV10 points that relax a cluster (first steps chosen on PET-MAD-S v1.6.0, corrected to them), in the DFT code (84 atoms): 60 s on 8 vCPUs (AMD EPYC 9755).", "r²SCAN+rVV10 points that relax a cluster, in the DFT code, 3 runs (84 atoms): 101 to 153 s each on 8 vCPUs (AMD EPYC 9755).", "r²SCAN+rVV10 points that relax a cluster, with the search for lower states (first steps chosen on PET-OMat-S v1.0.0, corrected to them), in the DFT code, 4 runs (84 atoms): 394 to 805 s each on 16 vCPUs (AMD EPYC, Intel Xeon).", "search for a cluster's structures at the lone adatom's depth, on the learned potential PET-MAD-S v1.6.0 (84 atoms): 144 s on 16 vCPUs (AMD EPYC).", "search for a cluster's structures at the lone adatom's depth, on the learned potential PET-OMat-S v1.0.0 (84 atoms): 127 s on 16 vCPUs (AMD EPYC).", "PBEsol points that relax a cluster, with the search for lower states (first steps chosen on PET-OMat-S v1.0.0, corrected to them), in the DFT code, 2 runs (84 atoms): 305 to 517 s each on 16 vCPUs (AMD EPYC 9755, Intel Xeon 6975P-C).", "rev-vdW-DF2 points that relax a cluster, with the search for lower states (first steps chosen on PET-OMat-S v1.0.0, corrected to them), in the DFT code, 2 runs (84 atoms): 194 to 457 s each on 16 vCPUs (AMD EPYC, Intel Xeon).", "HSE06+D3(BJ) single point of a cluster on its slab, with the search for lower states, in the DFT code, 2 runs (84 atoms): 2,792 to 2,862 s each on 32 vCPUs (AMD EPYC 9755).", "r²SCAN+rVV10 single points of a cluster lifted off its slab, with the search for lower states, in the DFT code, 2 runs (4 atoms): 111 to 422 s each on 8 vCPUs (AMD EPYC 9755, Intel Xeon)."]}